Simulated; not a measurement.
{"series": "Ordered monolayers: R = 1H,1H,2H,2H-perfluorodecyl; bare Cu(100); 3.16 molecules per nm²", "what_changes": "the head", "about": "These values are gathered from the members' own records, and the series may have further members that aren't given here. A pair of members is compared in the methods that have both. The methods disagree on it if two put it in opposite orders, each by more than any stated margin, and it's otherwise too close to tell if one is within that margin. Signs are counted likewise. A percentage is null where the mean size is within the margin. Agreement between methods doesn't show that they're right.", "quantities": [{"quantity": "the energy of the equation, per molecule, in eV", "methods_and_checks": ["Plane-wave PAW DFT in VASP 6.6.1, at 0 K with no vibrations. rev-vdW-DF2 relaxed the structures, and r²SCAN+rVV10, optB88-vdW and BEEF-vdW are single points on those. These calculations missed our marks against measured monolayers, as their changes of work function are off by 69 to 87%, mostly too negative, and their energies are unchecked. A second, harder search of 55 random layers found a packing over 0.1 eV lower for 3 of them, by up to 0.3 eV (16%). It moved their changes of work function, which depend strongly on the packing, by about 0.14 eV (12%) on average, and by up to 1.6 eV."], "members": [{"member": "R–COOH → RCOO* + ½ H₂", "rev-vdW-DF2": -1.43, "r²SCAN+rVV10": -1.87, "optB88-vdW": -1.98, "BEEF-vdW": -1.3}, {"member": "R–C≡CH → RCC* + ½ H₂", "rev-vdW-DF2": -1.73, "r²SCAN+rVV10": -2.31, "optB88-vdW": -2.15, "BEEF-vdW": -1.38}, {"member": "R–NH₂ → RNH₂*", "rev-vdW-DF2": -1.43, "r²SCAN+rVV10": -1.82, "optB88-vdW": -1.98, "BEEF-vdW": -1.24}, {"member": "R–OH → RO* + ½ H₂", "rev-vdW-DF2": -1.02, "r²SCAN+rVV10": -1.43, "optB88-vdW": -1.56, "BEEF-vdW": -0.95}, {"member": "R–PO(OH)₂ → RPO₃* + H₂", "rev-vdW-DF2": -1.89, "r²SCAN+rVV10": -2.51, "optB88-vdW": -2.54, "BEEF-vdW": -1.68}, {"member": "R–PO(OH)₂ → RPO₃H* + ½ H₂", "rev-vdW-DF2": -2.07, "r²SCAN+rVV10": -2.62, "optB88-vdW": -2.74, "BEEF-vdW": -1.92}, {"member": "R–SH → RS* + ½ H₂", "rev-vdW-DF2": -2.07, "r²SCAN+rVV10": -2.59, "optB88-vdW": -2.54, "BEEF-vdW": -1.86}, {"member": "R–SO₃H → RSO₃* + ½ H₂", "rev-vdW-DF2": -1.97, "r²SCAN+rVV10": -2.53, "optB88-vdW": -2.6, "BEEF-vdW": -1.88}], "agreement": {"margin": 0.1, "all methods": {"on_each_member's_sign": {"agree": 8, "disagree": 0}, "on_each_pair's_order": {"agree": 21, "disagree": 0, "too_close_to_tell": 7}}, "r²SCAN+rVV10 against rev-vdW-DF2": {"on_each_member's_sign": {"agree": 8, "disagree": 0}, "on_each_pair's_order": {"agree": 22, "disagree": 0, "too_close_to_tell": 6}, "mean_difference": -0.509, "mean_absolute_difference_as_percent_of_the_mean_size": 29.9, "mean_absolute_difference_in_changes_between_members_as_percent_of_their_mean_size": 23.1}, "optB88-vdW against rev-vdW-DF2": {"on_each_member's_sign": {"agree": 8, "disagree": 0}, "on_each_pair's_order": {"agree": 22, "disagree": 0, "too_close_to_tell": 6}, "mean_difference": -0.56, "mean_absolute_difference_as_percent_of_the_mean_size": 32.9, "mean_absolute_difference_in_changes_between_members_as_percent_of_their_mean_size": 23.7}, "BEEF-vdW against rev-vdW-DF2": {"on_each_member's_sign": {"agree": 8, "disagree": 0}, "on_each_pair's_order": {"agree": 22, "disagree": 0, "too_close_to_tell": 6}, "mean_difference": 0.175, "mean_absolute_difference_as_percent_of_the_mean_size": 10.3, "mean_absolute_difference_in_changes_between_members_as_percent_of_their_mean_size": 23.0}}}, {"quantity": "the change of work function, in eV"}]}